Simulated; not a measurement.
{"series": "Adsorption of the methylaluminium chlorides on Ge(100)-(2×1), with one OH and one H on each dimer, and every OH on the same side of the row", "what_changes": "the number of Cl", "about": "These values are gathered from the members' own records, and the series may have further members that aren't given here. A pair of members is compared in the methods that have both. The methods disagree on it if two put it in opposite orders, each by more than any stated margin, and it's otherwise too close to tell if one is within that margin. Signs are counted likewise. A percentage is null where the mean size is within the margin. Agreement between methods doesn't show that they're right.", "quantities": [{"quantity": "adsorption energy, in eV", "methods_and_checks": ["Plane-wave PAW DFT, with one adsorbate in a periodic slab's cell. A learned potential proposed the poses, r²SCAN+rVV10 relaxed the best, and the other functionals took its lowest structure, which they relaxed again on metals and left as it was elsewhere, so another form may be lower in them. Each value is for the lowest structure found in which the adsorbate stays whole, counted from the clean slab and the free adsorbate, and is negative for binding. A member that reacted in every start, or in effect in its lowest structure, is missing. Reactions weren't searched for and no barrier was calculated, so a member with no remark on a lower product may be only metastable too. Members can also differ in their cell, as each one's coverage shows, and unlike surfaces in their slab's thickness and in how fully they're ended."], "members": [{"member": "AlMe3", "note": "0.8 per nm²; Al bonded to the surface's O at 1.92 Å; counted from the monomer, though its vapour can be largely dimers; the search also met a lower product of a reaction, at -2.70 eV in r²SCAN+rVV10; its class is unchecked against measurements", "r²SCAN+rVV10": -1.53, "rev-vdW-DF2": -1.36, "RPBE-D3": -1.24, "HSE06-D3": -1.53, "ωB97M-V": -1.55}, {"member": "AlMe2Cl", "note": "0.8 per nm²; Al bonded to the surface's O at 1.87 Å, hydrogen-bonded; counted from the monomer, though its vapour can be largely dimers; its class is unchecked against measurements", "r²SCAN+rVV10": -1.92, "rev-vdW-DF2": -1.76, "RPBE-D3": -1.6, "HSE06-D3": -1.94, "ωB97M-V": -1.95}, {"member": "AlCl3", "note": "0.8 per nm²; Al bonded to the surface's O at 1.81 Å, hydrogen-bonded; counted from the monomer, though its vapour can be largely dimers; its class is unchecked against measurements", "r²SCAN+rVV10": -2.37, "rev-vdW-DF2": -2.2, "RPBE-D3": -2.03, "HSE06-D3": -2.43, "ωB97M-V": -2.42}], "agreement": {"margin": 0.05, "all methods": {"on_each_member's_sign": {"agree": 3, "disagree": 0}, "on_each_pair's_order": {"agree": 3, "disagree": 0}}, "rev-vdW-DF2 against r²SCAN+rVV10": {"on_each_member's_sign": {"agree": 3, "disagree": 0}, "on_each_pair's_order": {"agree": 3, "disagree": 0}, "mean_difference": 0.167, "mean_absolute_difference_as_percent_of_the_mean_size": 8.6, "mean_absolute_difference_in_changes_between_members_as_percent_of_their_mean_size": 1.2}, "RPBE-D3 against r²SCAN+rVV10": {"on_each_member's_sign": {"agree": 3, "disagree": 0}, "on_each_pair's_order": {"agree": 3, "disagree": 0}, "mean_difference": 0.317, "mean_absolute_difference_as_percent_of_the_mean_size": 16.3, "mean_absolute_difference_in_changes_between_members_as_percent_of_their_mean_size": 6.0}, "HSE06-D3 against r²SCAN+rVV10": {"on_each_member's_sign": {"agree": 3, "disagree": 0}, "on_each_pair's_order": {"agree": 3, "disagree": 0}, "mean_difference": -0.0267, "mean_absolute_difference_as_percent_of_the_mean_size": 1.4, "mean_absolute_difference_in_changes_between_members_as_percent_of_their_mean_size": 7.1}, "ωB97M-V against r²SCAN+rVV10": {"on_each_member's_sign": {"agree": 3, "disagree": 0}, "on_each_pair's_order": {"agree": 3, "disagree": 0}, "mean_difference": -0.0333, "mean_absolute_difference_as_percent_of_the_mean_size": 1.7, "mean_absolute_difference_in_changes_between_members_as_percent_of_their_mean_size": 3.6}}}]}